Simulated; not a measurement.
{"property": "how strain changes a point defect's energies", "host": "diamond", "formula": "C", "defect": "As on a site of C", "symbol": "As_C", "method": "Plane-wave PAW DFT, in a supercell of 256 sites with one k-point away from Γ, Gaussian smearing of 0.01 eV and no symmetry, at 0 K and without vibrations, dispersion or spin–orbit coupling. Each charge starts from its own lowest site, structure and spin, which a search of many sites, rebonded shapes and random moves had found in r²SCAN and HSE06, without strain and with an older build. HSE06 relaxed the atoms to 0.005 eV/Å without strain, and to 0.01 at each strain of the series. DD-r²SCAN and r²SCAN each moved the atoms again, without strain. Each method has its own lattice and elastic constants, and its cutoff's middle is 390 eV in HSE06, 450 eV in DD-r²SCAN and 450 eV in r²SCAN. DD-r²SCAN is a dielectric-dependent global hybrid on r²SCAN, whose 17.3% of exact exchange is the inverse of r²SCAN's optical permittivity. G₀W₀ gives only the slope of the host's gap, on r²SCAN's orbitals and lattice and among 6×6×6 k-points. Each relaxed cell was searched for lower electronic states, with an open shell's net spin held. A strained one starts from the unstrained structure and magnetic order, so another form may come lower under strain. Dipoles come from the stress less the perfect supercell's, averaged over the defect's own symmetry. Charged formation energies have Kumagai and Oba's correction, with r²SCAN's static permittivity and its slope in the strain. Their dipoles take the band edge's own slope, in place of the program's estimated offset.", "known_error": "Against measurements, and as a share of their mean size, HSE06 missed the volumes of 12 dopants in Si, Ge, GaAs and diamond by 20% on average, the pressure shifts of 16 levels in Si, Ge, GaAs and InP by 19%, and the traceless dipoles of 6 defects in Si and diamond by 26%, with every clear sign right. Most of those levels' shifts are largely the band's own. No other host was checked, and so no oxide or nitride.", "definitions": "Strain and stress are positive in tension. The conventional cell's a lies along x and its b in the plane of x and y, and tensors are listed as xx, yy, zz, yz, xz and xy. The elastic dipole is minus the formation energy's slope in the strain, with the atoms' chemical potentials fixed. The relaxation volume is that energy's slope in the pressure, where 1 Å³ is 6.24 meV/GPa. It's the crystal's change of volume at a fixed number of sites. An atom's listed neighbours are only its nearest, and may leave out bonds that are over about a tenth longer. A charged defect's values depend on where its electrons go, and have the Fermi level tied to the valence band's top unless they name the conduction band. Where a strain splits either edge, dipoles and slopes take its mean, while the series takes the highest valence state and the lowest conduction one. Under biaxial strain the crystal is a film on the named plane with a free face, and under uniaxial stress a bar along the named direction with free sides, both by linear elasticity. Slopes are for the printed orientation under each equivalent plane or direction. The series takes at each sign the one that lowers the energy most, as if the defect could turn. Each charge is oriented and turned by itself, so the difference of two charges' printed slopes needn't be a level's.", "notes": ["At a biaxial strain of +1% in HSE06, the charge 0 may have changed its form, as its energy is 28 meV lower than the stresses account for."], "host_crystal": {"space_group": "Fd-3m", "a_b_c_Å": {"HSE06": [3.545, 3.545, 3.545], "DD-r²SCAN": [3.546, 3.546, 3.546], "r²SCAN": [3.56, 3.56, 3.56]}, "volume_per_atom_Å3": {"HSE06": 5.57, "DD-r²SCAN": 5.57, "r²SCAN": 5.64}, "bulk_modulus_GPa": {"HSE06": 471, "DD-r²SCAN": 471, "r²SCAN": 451}, "elastic_constants_in_HSE06_GPa": {"C11": 1138, "C12": 137, "C44": 609}, "band_gap_eV": {"HSE06": 5.33, "DD-r²SCAN": 5.62, "r²SCAN": 4.36}, "gap_under_pressure_meV_per_GPa": {"HSE06": 5.3, "DD-r²SCAN": 5.4, "r²SCAN": 5.1, "G₀W₀": 6.2}, "dipole_to_add_per_unit_charge_for_the_conduction_band_in_HSE06_eV": [2.5, 2.5, 2.5, 0.0, 0.0, 0.0]}, "states": [{"charge": 1, "net_spin_μB": 0, "structure_in_HSE06": {"point_group_within_0.04_Å": "-43m", "in_words": "One As has 4 C at 1.76 Å, and lies on a site of C, which in the perfect crystal has 4 neighbours at a mean 1.53 Å.", "nearest_atoms_Å": ["As 0.00 0.00 0.00", "C 1.02 -1.02 -1.02", "C -1.02 1.02 -1.02", "C -1.02 -1.02 1.02", "C 1.02 1.02 1.02"]}, "Bader_charges_and_volumes_in_HSE06": "As +1.77 e and 7.7 Å³", "elastic_dipole_eV": {"HSE06": [31.8, 31.8, 31.8, 0.0, 0.0, 0.0], "DD-r²SCAN": [32.0, 32.0, 32.0, 0.0, 0.0, 0.0], "r²SCAN": [31.3, 31.3, 31.3, 0.0, 0.0, 0.0]}, "relaxation_volume_Å3": {"HSE06": 10.8, "DD-r²SCAN": 10.9, "r²SCAN": 11.1}, "relaxation_volume_with_the_Fermi_level_at_the_conduction_band_Å3": {"HSE06": 11.7, "DD-r²SCAN": 11.8, "r²SCAN": 12.0}, "slopes_of_the_formation_energy": {"meV_per_%_of_biaxial_strain": {"(0 0 1), (0 1 0), (1 0 0)": {"HSE06": -559, "DD-r²SCAN": -569, "r²SCAN": -559}}, "meV_per_%_of_strain_under_uniaxial_stress": {"[1 1 0], [1 -1 0], [1 0 -1], [0 1 1], [1 0 1], [0 1 -1]": {"HSE06": -277, "DD-r²SCAN": -282, "r²SCAN": -276}}}}, {"charge": 0, "net_spin_μB": 1, "structure_in_HSE06": {"point_group_within_0.04_Å": "3m", "in_words": "One As has 4 C at 1.76 to 1.81 Å, and lies on a site of C, which in the perfect crystal has 4 neighbours at a mean 1.53 Å. The largest moments, in μB, are 0.17 on As.", "nearest_atoms_Å": ["As 0.00 0.00 0.00", "C 1.11 0.97 0.97", "C -0.97 0.97 -1.11", "C -0.97 -1.11 0.97", "C 1.05 -1.05 -1.05"]}, "Bader_charges_and_volumes_in_HSE06": "As +1.62 e and 8.1 Å³", "elastic_dipole_eV": {"HSE06": [34.0, 34.0, 34.0, -4.1, 4.1, 4.1], "DD-r²SCAN": [34.3, 34.3, 34.3, -4.2, 4.2, 4.2], "r²SCAN": [33.5, 33.5, 33.5, -3.6, 3.6, 3.6]}, "relaxation_volume_Å3": {"HSE06": 11.6, "DD-r²SCAN": 11.7, "r²SCAN": 11.9}, "slopes_of_the_formation_energy": {"meV_per_%_of_biaxial_strain": {"(0 0 1), (0 1 0), (1 0 0)": {"HSE06": -598, "DD-r²SCAN": -610, "r²SCAN": -598}}, "meV_per_%_of_strain_under_uniaxial_stress": {"[1 1 0], [1 0 1], [0 1 -1]": {"HSE06": -337, "DD-r²SCAN": -344, "r²SCAN": -331}, "[1 -1 0], [1 0 -1], [0 1 1]": {"HSE06": -255, "DD-r²SCAN": -260, "r²SCAN": -259}}}}], "levels": [{"transition": "(+1/0)", "notes": ["In r²SCAN it lies outside the gap."], "above_the_valence_band_eV": {"HSE06": 5.17, "DD-r²SCAN": 5.31, "r²SCAN": 4.42}, "growth_of_its_distance_from_the_valence_band_meV_per_GPa": {"HSE06": 5, "DD-r²SCAN": 5, "r²SCAN": 5}, "growth_of_its_distance_from_the_conduction_band_meV_per_GPa": {"HSE06": 1, "DD-r²SCAN": 1, "r²SCAN": 0}}], "agreement_of_the_methods": "Each of the defect's volumes and slopes has 3 methods. Of the 9 that aren't close to zero, they agree on every sign, and their range is a median 2% of the largest size. They agree on the order of the charges' volumes.", "series_in_HSE06": {"hydrostatic_pressure": {"volume_change_%": [-1.5, 0.0, 1.5], "pressure_GPa": [7.27, 0.0, -6.85], "band_gap_eV": [5.365, 5.327, 5.29], "charge_+1": {"change_in_formation_energy_meV": [483, 0, -470], "the_same_at_the_conduction_band_meV": [521, 0, -507], "mean_distance_from_As_to_its_4_nearest_C_Å": [1.752, 1.759, 1.767]}, "charge_0": {"change_in_formation_energy_meV": [516, 0, -504], "mean_distance_from_As_to_its_4_nearest_C_Å": [1.767, 1.775, 1.783]}, "(+1/0)_above_the_valence_band_eV": [5.199, 5.166, 5.132]}, "biaxial_strain_on_(0 0 1)_unless_another_is_named": {"strain_%": [-2.0, -1.0, 0.0, 1.0, 2.0], "stress_GPa": [-26.75, -12.89, 0.0, 11.97, 23.08], "volume_change_per_unit_strain": 1.76, "band_gap_eV": [5.068, 5.2, 5.327, 4.951, 4.59], "rise_of_the_valence_top_beyond_its_mean_slope_meV": [146, 69, 0, 130, 254], "what_spin–orbit_coupling_would_add_to_that_rise_meV": [0, 0, 0, -5, -5], "charge_+1": {"change_in_formation_energy_meV": [1290, 635, 0, -423, -838], "the_same_at_the_conduction_band_meV": [1031, 508, 0, -799, -1575], "mean_distance_from_As_to_its_4_nearest_C_Å": [1.742, 1.751, 1.759, 1.768, 1.777]}, "charge_0": {"change_in_formation_energy_meV": [1081, 555, 0, -710, -1466], "mean_distance_from_As_to_its_4_nearest_C_Å": [1.751, 1.762, 1.775, 1.778, 1.786]}, "(+1/0)_above_the_valence_band_eV": [4.957, 5.086, 5.166, 4.878, 4.537]}, "uniaxial_stress_along_[1 1 0]_unless_another_is_named": {"strain_%": [-1.0, 0.0, 1.0], "stress_GPa": [-12.67, 0.0, 11.93], "volume_change_per_unit_strain": 0.87, "band_gap_eV": [5.246, 5.327, 5.129], "rise_of_the_valence_top_beyond_its_mean_slope_meV": [52, 0, 63], "what_spin–orbit_coupling_would_add_to_that_rise_meV": [-4, 0, -4], "charge_+1": {"change_in_formation_energy_meV": [332, 0, -211], "the_same_at_the_conduction_band_meV": [251, 0, -409], "mean_distance_from_As_to_its_4_nearest_C_Å": [1.755, 1.759, 1.764]}, "charge_0": {"direction": ["[1 -1 0]", null, "[1 1 0]"], "change_in_formation_energy_meV": [248, 0, -433], "mean_distance_from_As_to_its_4_nearest_C_Å": [1.772, 1.775, 1.78]}, "(+1/0)_above_the_valence_band_eV": [5.082, 5.166, 4.944]}}, "run_times": ["HSE06 relaxation and search for lower states of the perfect supercell, in the DFT code (256 atoms): 571 s on 8 vCPUs (AMD EPYC).", "HSE06 relaxation and search for lower states, in the DFT code, 3 runs (256 atoms): 28 to 45 s each on one H200.", "HSE06 relaxations and searches for lower states under strain of the perfect supercell, in the DFT code, 2 runs (256 atoms): 35 to 40 s each on one H200.", "HSE06 relaxations and searches for lower states under strain of the perfect supercell, in the DFT code, 2 runs (256 atoms): 37 to 60 s each on one H100.", "HSE06 relaxations and searches for lower states under strain, in the DFT code, 2 runs (256 atoms): 130 to 169 s each on one H200.", "DD-r²SCAN relaxation and search for lower states of the perfect supercell, in the DFT code (256 atoms): 37 s on one H200.", "DD-r²SCAN relaxation and search for lower states, in the DFT code (256 atoms): 35 s on one H200.", "DD-r²SCAN relaxation and search for lower states, in the DFT code (256 atoms): 44 s on one H100.", "r²SCAN relaxation and search for lower states of the perfect supercell, in the DFT code (256 atoms): 114 s on 8 vCPUs (AMD EPYC).", "r²SCAN relaxation and search for lower states, in the DFT code, 2 runs (256 atoms): 74 to 205 s each on 8 vCPUs (AMD EPYC)."]}